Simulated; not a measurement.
{"material": "Immm Rb₂PtS₂(011) on P-1 Nb₂Se₉(010)", "family": "junctions of semiconductors and insulators", "design": {"substrate": "Nb2Se9", "film": "Rb2PtS2", "fit": 1}, "method": "One abrupt interface between two stoichiometric slabs in vacuum, at 0 K, with the film strained to the substrate. Indices are on the axes of each space group's standard setting. Each crystal was relaxed beforehand in r²SCAN+rVV10 in VASP. The learned potential PET-MAD ranked its faces and endings, and with D3 chose the arrangement, and but for magnetic metals and some other magnets set the film's thinning and inner displacements and each slab's far face, which DFT holds as they are. r²SCAN+rVV10 in our DFT code (PAW, 480 eV, dipole correction) relaxed up to 6 Å on each side of the interface, and the same atoms of each slab alone, for up to three pairs of endings. The values are those of the pair with the highest work of separation less the cost of its two cuts, which is the potential's less what the bare slabs gain in DFT. Band edges are those of the unstrained bulk crystals in HSE06, plus any spin–orbit shift from r²SCAN in VASP, lined up by the atoms' potentials in each slab's middle, and followed to the interface along any field there.", "check_against_measurements": {"summary": "The valence offsets were compared with published measurements on 103 pairs, whatever face was measured, and the conduction offsets on 40, many of them derived from measured gaps. They were 0.91 and 0.93 eV off (root mean square). Half of the valence offsets were within 0.38 eV, but 19 missed by over 1 eV, and the worst by 3.9 eV. Sorted afterwards, those with a face that is said to be made neutral by a partly filled plane, or with a warning of a field, did no better than predicting no change, and those with a gap of over 6 eV were about 1.2 eV off. The work and the dipole are unchecked. About a fifth of the library was added after this comparison: most of its magnets, ordered alloys and semimetals, every crystal of over 24 atoms, and those with Pr, Nd or a noble gas.", "properties": {"valence offset": {"bar": "missed, with a mean error in a change of 0.92 eV, against a bar of 0.35 and 1.76 for predicting no change", "least_change_taken_as_resolved": "0.95 eV"}, "conduction offset": {"bar": "missed, with a mean error in a change of 0.70 eV, against a bar of 0.35 and 1.42 for predicting no change", "least_change_taken_as_resolved": "0.95 eV"}}}, "known_limit": "Our DFT code often warns that a k-mesh, which is shifted off Γ, lacks the crystal's symmetry. For 107 bulk crystals with that warning, the HSE06 gaps were within 0.1 eV of VASP's. Its effect on the slabs is untested.", "warnings": ["Nothing tests how far the two crystals would react in time, or whether this interface could be grown. Other faces, endings or oxygen contents can give very different values."], "caution": "Some of these results are doubtful; see the notes after them.", "substrate": {"formula": "Nb2Se9", "space_group": "P-1", "lattice_lengths_A": [8.204, 8.385, 8.469], "face": "(010)", "cells_in_the_ending": 1, "outer_planes_before_relaxing": "Se, Se at 0.6 Å, NbSe at 1.0 Å, Se₄ at 2.4 Å", "on_the_relaxed_bare_face": "each element's outermost atom lies at a depth of 0.0 Å for Se and 1.6 Å for Nb", "hse06_gap_eV": 1.49, "r2scan_rvv10_gap_without_spin_orbit_coupling_eV": 0.92, "spin_orbit_coupling_included": true, "bare_ionisation_energy_eV": 5.81, "bare_electron_affinity_eV": 4.32}, "film": {"formula": "Rb2PtS2", "space_group": "Immm", "lattice_lengths_A": [3.641, 7.262, 9.792], "face": "(011)", "cells_in_the_ending": 1, "outer_planes_before_relaxing": "Rb, S at 0.6 Å, Pt at 1.8 Å", "on_the_relaxed_bare_face": "each element's outermost atom lies at a depth of 0.0 Å for Rb, 0.5 Å for S and 1.7 Å for Pt", "note": "The lattice lengths are the unstrained crystal's, and the bare levels the strained film's.", "hse06_gap_eV": 2.41, "r2scan_rvv10_gap_without_spin_orbit_coupling_eV": 1.5, "spin_orbit_coupling_included": true, "bare_ionisation_energy_eV": 3.3, "bare_electron_affinity_eV": 0.89}, "fit": "3 cells of Rb₂PtS₂(011) on 1 of Nb₂Se₉(010), with [3-11] along [100], in 69.3 Å² and 126 atoms; the film is strained by +4.4% and −0.4% in the plane and −1.2% along its normal", "values": {"valence_offset_eV": -0.07, "conduction_offset_eV": 0.86, "work_of_separation_J_per_m2": 0.47, "shortest_distance_across_A": 2.99, "interface_dipole_eV": -2.58, "alignment": "between types I and II, as the two valence edges are nearly level"}, "standard_errors": {}, "definitions": {"valence_offset_eV": "The film's valence edge less the substrate's.", "conduction_offset_eV": "The film's conduction edge less the substrate's.", "work_of_separation_J_per_m2": "The energy to part the interface into two relaxed slabs, with the film still strained.", "shortest_distance_across_A": "The shortest distance between an atom of the substrate and one of the film.", "interface_dipole_eV": "How far joining raises the film's levels against the substrate's, from where a common vacuum level puts them."}, "search": ["the learned potential PET-MAD, with D3's dispersion, relaxed 32 placings, and has a work of separation of 0.48 J/m² for this one", "Nb₂Se₉ ends, before relaxing and in one cell of its face, in Se, Se at 0.6 Å, NbSe at 1.0 Å, Se₄ at 2.4 Å", "Rb₂PtS₂ ends, before relaxing and in one cell of its face, in Rb, S at 0.6 Å, Pt at 1.8 Å"], "other_endings": [], "bonding": "shortest distance across 2.99 Å (S–Se, the film's atom first); contacts within 1.17 times their covalent radii and 0.7 Å of both atoms' shortest: Rb–Se 8.7 per nm² at 3.47–3.84 Å, Rb–Nb 1.4 per nm² at 3.85 Å", "structure": {"cell_A": [[8.204, 0.0, 0.0], [0.635, 8.445, 0.0], [0.0, 0.0, 60.48]], "symbols": "Se Se Nb Se Se Se Se Se Nb Se Se Se Se Nb Se Se Se Se Se Nb Se Se Se Se Nb Se Se Se Se Se Nb Se Se Se Se Nb Se Se Se Se Se Nb Se Se Se Se Nb Se Se Se Se Se Nb Se Se Se Se Nb Se Se Se Se Se Nb Se Se Rb S Pt S Rb Rb S Pt S Rb Rb S Pt S Rb Rb S Pt S Rb Rb S Pt S Rb Rb S Pt S Rb Rb S Pt S Rb Rb S Pt S Rb Rb S Pt S Rb Rb S Pt S Rb Rb S Pt S Rb Rb S Pt S Rb", "substrate_atoms": 66, "positions_from_the_learned_potential_A": [[5.92, 2.76, 6.6], [3.92, 5.5, 7.39], [6.36, 4.61, 8.25], [7.97, 2.73, 7.7], [6.46, 7.17, 8.5], [3.44, 0.72, 9.19], [2.56, 4.49, 9.04], [2.05, 7.99, 9.11], [4.15, 6.57, 9.82], [8.48, 5.78, 9.11], [5.46, 4.1, 10.4], [1.07, 2.54, 11.29], [6.91, 1.44, 11.38], [2.35, 0.2, 11.49], [5.19, 7.36, 12.18], [3.54, 2.41, 12.25], [3.22, 6.12, 12.26], [8.7, 8.07, 12.37], [7.02, 4.42, 13.51], [8.13, 2.04, 13.65], [2.5, 1.21, 14.0], [0.85, 4.33, 14.62], [6.04, 1.08, 14.97], [4.39, 4.2, 15.58], [6.97, 3.37, 15.94], [8.08, 0.99, 16.08], [7.03, 5.79, 17.21], [4.3, 7.73, 17.33], [3.35, 3.0, 17.33], [2.34, 6.49, 17.41], [4.53, 5.22, 18.12], [8.23, 3.97, 18.17], [5.81, 2.86, 18.31], [1.4, 1.2, 19.55], [7.2, 0.09, 19.68], [3.32, 7.29, 19.73], [5.51, 6.01, 20.45], [3.87, 1.06, 20.52], [3.55, 4.77, 20.53], [0.82, 6.71, 20.64], [7.35, 3.07, 21.78], [0.25, 0.69, 21.92], [3.46, 8.3, 22.27], [1.18, 2.98, 22.89], [7.0, 8.17, 23.23], [4.72, 2.85, 23.85], [7.3, 2.02, 24.2], [0.84, 8.08, 24.35], [7.36, 4.44, 25.48], [4.63, 6.38, 25.6], [3.67, 1.64, 25.6], [2.66, 5.16, 25.84], [4.89, 3.86, 26.38], [0.33, 2.62, 26.45], [6.15, 1.51, 26.56], [2.47, 8.36, 27.41], [7.59, 6.75, 29.32], [3.78, 5.96, 28.11], [5.87, 4.52, 28.76], [5.41, 8.05, 28.87], [3.85, 3.35, 28.71], [1.54, 5.39, 29.68], [7.72, 1.66, 29.78], [1.6, 7.97, 29.59], [3.99, 7.11, 30.51], [1.18, 1.19, 31.44], [0.75, 4.17, 53.88], [1.47, 7.42, 53.37], [3.39, 6.6, 52.17], [7.86, 2.99, 50.99], [8.6, 6.31, 50.35], [3.88, 7.03, 48.2], [1.47, 4.73, 47.62], [0.86, 6.74, 46.42], [2.78, 5.93, 45.22], [0.37, 3.63, 44.64], [1.34, 7.21, 42.44], [7.13, 4.92, 41.86], [0.84, 4.11, 40.66], [8.44, 6.12, 39.46], [3.5, 6.62, 38.88], [1.32, 4.55, 36.7], [2.04, 7.81, 36.14], [6.49, 4.21, 34.96], [8.44, 3.42, 33.83], [0.87, 6.57, 33.13], [6.43, 6.99, 53.88], [6.52, 1.79, 53.37], [0.23, 0.97, 52.17], [5.33, 5.81, 50.99], [5.44, 0.68, 50.35], [0.73, 1.4, 48.2], [7.15, 7.55, 47.62], [5.91, 1.11, 46.42], [7.83, 0.3, 45.22], [6.05, 6.44, 44.64], [6.39, 1.58, 42.44], [4.6, 7.73, 41.86], [6.52, 6.92, 40.66], [5.28, 0.49, 39.46], [0.34, 0.99, 38.88], [6.98, 7.37, 36.67], [7.08, 2.18, 36.12], [3.97, 7.01, 34.95], [5.87, 6.19, 33.77], [6.07, 1.03, 32.84], [3.27, 1.36, 53.88], [3.99, 4.6, 53.37], [5.91, 3.79, 52.17], [2.17, 0.18, 50.99], [2.92, 3.49, 50.35], [6.41, 4.22, 48.2], [3.99, 1.92, 47.62], [3.38, 3.93, 46.42], [5.3, 3.12, 45.22], [2.89, 0.81, 44.64], [3.86, 4.4, 42.44], [1.45, 2.1, 41.86], [3.36, 1.29, 40.66], [2.76, 3.3, 39.46], [6.02, 3.81, 38.88], [3.85, 1.76, 36.7], [4.53, 5.0, 36.1], [0.84, 1.41, 35.0], [2.81, 0.63, 33.85], [3.49, 3.91, 32.69]], "relaxed_positions_A": [[5.92, 2.76, 6.6], [3.92, 5.5, 7.39], [6.36, 4.61, 8.25], [7.97, 2.73, 7.7], [6.46, 7.17, 8.5], [3.44, 0.72, 9.19], [2.56, 4.49, 9.04], [2.05, 7.99, 9.11], [4.15, 6.57, 9.82], [8.48, 5.78, 9.11], [5.46, 4.1, 10.4], [1.07, 2.54, 11.29], [6.91, 1.44, 11.38], [2.35, 0.2, 11.49], [5.19, 7.36, 12.18], [3.54, 2.41, 12.25], [3.22, 6.12, 12.26], [8.7, 8.07, 12.37], [7.02, 4.42, 13.51], [8.13, 2.04, 13.65], [2.5, 1.21, 14.0], [0.85, 4.33, 14.62], [6.04, 1.08, 14.97], [4.39, 4.2, 15.58], [6.97, 3.37, 15.94], [8.08, 0.99, 16.08], [7.03, 5.79, 17.21], [4.3, 7.73, 17.33], [3.35, 3.0, 17.33], [2.34, 6.49, 17.41], [4.53, 5.22, 18.12], [8.23, 3.97, 18.17], [5.81, 2.86, 18.31], [1.4, 1.2, 19.55], [7.2, 0.09, 19.68], [3.32, 7.29, 19.73], [5.51, 6.01, 20.45], [3.87, 1.06, 20.52], [3.55, 4.77, 20.53], [0.82, 6.71, 20.64], [7.35, 3.07, 21.78], [0.25, 0.69, 21.92], [3.46, 8.3, 22.27], [1.18, 2.98, 22.89], [7.0, 8.17, 23.23], [4.72, 2.85, 23.85], [7.3, 2.02, 24.2], [0.84, 8.08, 24.35], [7.36, 4.44, 25.48], [4.63, 6.38, 25.6], [3.67, 1.64, 25.6], [2.66, 5.15, 25.82], [4.88, 3.85, 26.38], [0.35, 2.61, 26.42], [6.13, 1.49, 26.56], [2.45, 8.32, 27.39], [7.56, 6.79, 29.32], [3.75, 6.0, 28.11], [5.83, 4.53, 28.78], [5.39, 8.1, 28.94], [3.8, 3.36, 28.68], [1.54, 5.39, 29.67], [7.75, 1.68, 29.77], [1.59, 7.97, 29.57], [3.94, 7.07, 30.52], [1.24, 1.24, 31.39], [0.75, 4.15, 53.87], [1.47, 7.4, 53.35], [3.39, 6.59, 52.16], [7.86, 2.98, 50.97], [8.6, 6.29, 50.34], [3.88, 7.01, 48.19], [1.47, 4.72, 47.61], [0.86, 6.72, 46.41], [2.78, 5.92, 45.21], [0.37, 3.61, 44.63], [1.34, 7.2, 42.43], [7.13, 4.9, 41.84], [0.84, 4.09, 40.65], [8.44, 6.1, 39.45], [3.5, 6.61, 38.87], [1.33, 4.53, 36.71], [2.05, 7.81, 36.11], [6.5, 4.2, 34.95], [8.46, 3.43, 33.84], [0.9, 6.59, 33.1], [6.43, 6.97, 53.87], [6.52, 1.77, 53.35], [0.23, 0.96, 52.16], [5.33, 5.79, 50.97], [5.44, 0.66, 50.34], [0.73, 1.38, 48.19], [7.15, 7.53, 47.61], [5.91, 1.09, 46.41], [7.83, 0.29, 45.21], [6.05, 6.42, 44.63], [6.39, 1.57, 42.43], [4.6, 7.71, 41.84], [6.52, 6.91, 40.65], [5.28, 0.47, 39.45], [0.34, 0.98, 38.87], [6.99, 7.35, 36.68], [7.08, 2.16, 36.08], [3.98, 7.01, 34.95], [5.9, 6.2, 33.77], [6.09, 1.02, 32.75], [3.27, 1.34, 53.87], [3.99, 4.59, 53.35], [5.91, 3.77, 52.16], [2.17, 0.16, 50.97], [2.92, 3.47, 50.34], [6.41, 4.2, 48.19], [3.99, 1.9, 47.61], [3.38, 3.91, 46.41], [5.3, 3.1, 45.21], [2.89, 0.79, 44.63], [3.86, 4.38, 42.43], [1.45, 2.08, 41.84], [3.36, 1.28, 40.65], [2.76, 3.28, 39.45], [6.02, 3.79, 38.87], [3.86, 1.75, 36.69], [4.53, 4.97, 36.06], [0.85, 1.4, 34.98], [2.82, 0.61, 33.85], [3.51, 3.91, 32.62]], "largest_force_eV_per_A": 0.039}, "notes_on_the_results": {"warnings": ["Alone, the slab of Nb₂Se₉ has states deep in its gap, as a face that isn't fully reconstructed does. Its bare levels, the dipole and the work may therefore be far from a real surface's, and so may the line-up where the crystals hardly bond.", "The joined cell has next to no gap in r²SCAN, so the offsets depend on how the states there are filled.", "The joined cell has rearranged, moving an atom of Se in Nb₂Se₉ by 1.5 Å, and another search could end elsewhere."]}, "run_times": ["structure search with the learned potential PET-MAD and D3 (126 atoms): 242 s on 16 vCPUs (AMD EPYC).", "r²SCAN+rVV10 potentials and edges of a bulk crystal in our DFT code, 2 runs (5 to 22 atoms): 21 to 24 s each on 16 vCPUs (AMD EPYC, Intel Xeon).", "HSE06 band edges of a bulk crystal in our DFT code (22 atoms): 25 s on 60 vCPUs (AMD EPYC).", "HSE06 band edges of a bulk crystal in our DFT code (5 atoms): 13 s on 16 vCPUs (AMD EPYC).", "r²SCAN+rVV10 relaxation of a slab in our DFT code, 3 runs (60 to 126 atoms): 87 to 352 s each on 16 vCPUs (AMD EPYC, Intel Xeon).", "r²SCAN+rVV10 single point of a slab in our DFT code, 3 runs (60 to 126 atoms): 66 to 320 s each on 16 vCPUs (AMD EPYC, Intel Xeon)."]}